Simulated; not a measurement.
{"series": "added HX (3.0 per nm², or 2/3 for each (1×1) cell of the unreconstructed face), on bare β-Si₃N₄(10-10)", "what_changes": "the halogen X", "about": "These values are gathered from the members' own records, and the series may have further members that aren't given here. A pair of members is compared in the methods that have both. The methods disagree on it if two put it in opposite orders, each by more than any stated margin, and it's otherwise too close to tell if one is within that margin. Signs are counted likewise. A percentage is null where the mean size is within the margin. Agreement between methods doesn't show that they're right.", "quantities": [{"quantity": "the mean energy of HX(g) → HX(surface, split or whole), in eV", "methods_and_checks": ["r²SCAN+rVV10, on the lowest structures that a search on learned potentials and DFT's relaxations found. A mean or a change counts from the starting surface. RPBE, rev-vdW-DF2 and HSE06 are single points on the r²SCAN+rVV10 structures and lattice, and of those only rev-vdW-DF2 has dispersion. The cell keeps the untreated lattice, so a modified layer can be strained. Energies have no zero-point, thermal or spin–orbit terms, and none is a barrier. These values haven't been checked against measurements."], "members": [{"member": "F", "note": "Back bonds broken in the cell: 3. Added atoms that lie beneath a neighbour, other than H on N, O or a halogen: 0. Still whole: 0 of the 4 HF.", "r²SCAN+rVV10": -4.84, "RPBE": -4.19, "rev-vdW-DF2": -4.5, "HSE06": -4.68}, {"member": "Cl", "note": "Back bonds broken in the cell: 3. Added atoms that lie beneath a neighbour, other than H on N, O or a halogen: 0. Still whole: 0 of the 4 HCl.", "r²SCAN+rVV10": -4.28, "RPBE": -3.63, "rev-vdW-DF2": -4.01, "HSE06": -4.12}, {"member": "Br", "note": "Back bonds broken in the cell: 3. Added atoms that lie beneath a neighbour, other than H on N, O or a halogen: 0. Still whole: 0 of the 4 HBr.", "r²SCAN+rVV10": -4.22, "RPBE": -3.55, "rev-vdW-DF2": -3.95, "HSE06": -4.04}], "agreement": {"margin": 0.03, "all methods": {"on_each_member's_sign": {"agree": 3, "disagree": 0}, "on_each_pair's_order": {"agree": 3, "disagree": 0}}, "RPBE against r²SCAN+rVV10": {"on_each_member's_sign": {"agree": 3, "disagree": 0}, "on_each_pair's_order": {"agree": 3, "disagree": 0}, "mean_difference": 0.657, "mean_absolute_difference_as_percent_of_the_mean_size": 14.8, "mean_absolute_difference_in_changes_between_members_as_percent_of_their_mean_size": 3.2}, "rev-vdW-DF2 against r²SCAN+rVV10": {"on_each_member's_sign": {"agree": 3, "disagree": 0}, "on_each_pair's_order": {"agree": 3, "disagree": 0}, "mean_difference": 0.293, "mean_absolute_difference_as_percent_of_the_mean_size": 6.6, "mean_absolute_difference_in_changes_between_members_as_percent_of_their_mean_size": 11.3}, "HSE06 against r²SCAN+rVV10": {"on_each_member's_sign": {"agree": 3, "disagree": 0}, "on_each_pair's_order": {"agree": 3, "disagree": 0}, "mean_difference": 0.167, "mean_absolute_difference_as_percent_of_the_mean_size": 3.7, "mean_absolute_difference_in_changes_between_members_as_percent_of_their_mean_size": 3.2}}}, {"quantity": "the rise of the vacuum level over the slab's inside, in eV", "methods_and_checks": ["r²SCAN+rVV10, on the lowest structures that a search on learned potentials and DFT's relaxations found. A mean or a change counts from the starting surface. RPBE, rev-vdW-DF2 and HSE06 are single points on the r²SCAN+rVV10 structures and lattice, and of those only rev-vdW-DF2 has dispersion. The cell keeps the untreated lattice, so a modified layer can be strained. Energies have no zero-point, thermal or spin–orbit terms, and none is a barrier. These values haven't been checked against measurements. A rebuilt layer's shift of levels depends on the structure that its search ended in, which all the methods share. In 76 such layers a second search moved it by a mean 22% (0.24 eV) in r²SCAN+rVV10, and by up to 2 eV, with a change of sign. It moved 78 plain overlayers' shifts by a mean 4%, and seven of those by 0.05 to 0.5 eV."], "members": [{"member": "F", "r²SCAN+rVV10": -0.28, "RPBE": -0.24, "rev-vdW-DF2": -0.27, "HSE06": -0.26}, {"member": "Cl", "r²SCAN+rVV10": -0.44, "RPBE": -0.37, "rev-vdW-DF2": -0.44, "HSE06": -0.44}, {"member": "Br", "r²SCAN+rVV10": -0.49, "RPBE": -0.43, "rev-vdW-DF2": -0.51, "HSE06": -0.5}], "agreement": {"margin": 0.03, "all methods": {"on_each_member's_sign": {"agree": 3, "disagree": 0}, "on_each_pair's_order": {"agree": 3, "disagree": 0}}, "RPBE against r²SCAN+rVV10": {"on_each_member's_sign": {"agree": 3, "disagree": 0}, "on_each_pair's_order": {"agree": 3, "disagree": 0}, "mean_difference": 0.0567, "mean_absolute_difference_as_percent_of_the_mean_size": 14.0, "mean_absolute_difference_in_changes_between_members_as_percent_of_their_mean_size": 14.3}, "rev-vdW-DF2 against r²SCAN+rVV10": {"on_each_member's_sign": {"agree": 3, "disagree": 0}, "on_each_pair's_order": {"agree": 3, "disagree": 0}, "mean_difference": -0.00333, "mean_absolute_difference_as_percent_of_the_mean_size": 2.5, "mean_absolute_difference_in_changes_between_members_as_percent_of_their_mean_size": 14.3}, "HSE06 against r²SCAN+rVV10": {"on_each_member's_sign": {"agree": 3, "disagree": 0}, "on_each_pair's_order": {"agree": 3, "disagree": 0}, "mean_difference": 0.00333, "mean_absolute_difference_as_percent_of_the_mean_size": 2.5, "mean_absolute_difference_in_changes_between_members_as_percent_of_their_mean_size": 14.3}}}]}